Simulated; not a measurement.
{"what": "One Ar atom of 25 eV hits hydroxylated α-Al₂O₃(0001), with 15.3 bridging OH per nm², along the normal, as an ion from a plasma would", "aimed_at": "point 1 of an evenly scattered sequence", "series": "Other records change one of the energy, the projectile, the angle, the aim and the surface.", "method": "Born–Oppenheimer dynamics on r²SCAN forces from plane-wave PAW DFT in VASP, at a cutoff of 400 eV, with the PAW files Al_GW, O_GW_new, H_GW and Ar_GW, the Γ point, Gaussian smearing of 0.08 eV and no dipole correction. Our script moved the atoms by velocity Verlet, with a varying time step. The slab was relaxed in r²SCAN, to forces of 0.04 eV/Å, and starts at rest, with no thermal or zero-point motion. The Ar arrives as a neutral atom with 25 eV far from the surface, and stands for an ion that has been neutralised on its way in. The atoms at the slab's back are on weak springs, with friction and a mass of at least 16 daltons, so that they take up the shock as a deep solid would. Atoms over 4.7 Å to the side of the first contact have a weaker friction, which takes up what would have spread sideways, unless the projectile has touched them or they're off their sites. Spin-polarised states are tried as atoms come loose. They're also tried every 70 steps while a bond is broken. If a trial's state is lower, and the atom or group that gains the moment is loose, that gets the difference back as motion, having been pulled back by too high a state. Otherwise the difference is lost. Whatever comes clear of the slab is taken out of the cell, and its energy is corrected for the rest of its way by calculating it and the slab apart. The run ends 60 fs after the last atom had 1 eV or was on its way out, or at a limit of time or steps. It goes on for up to 510 fs after the hardest collision while a halogen, or a projectile heavier than He, is driven in and most of the energy is potential, since it may then rebound. If a bond has changed, an atom other than H is over 2 Å from its place, or the slab has gained or lost an atom, it's then relaxed with its back held, which is a sudden quench.", "surface": "The slab was cut from the bulk crystal, with 4 Al–O₃–Al layers, of which the lowest is held. Each outer Al was replaced by three H. Its back is bare and relaxed. The cell is Al₄₉O₈₄H₂₁, over 137 Å², and 7.5 Å thick. Here only 35 atoms count as its back, and the rest are free.", "known_errors": "This is one trajectory, and no yield or mean. The first collision changes smoothly with the aim and the energy, but what leaves and what damage stays can change wholly with a shift of a few tenths of an Å, as a real surface's vibrations would bring. The surface is undamaged, where one under a plasma is soon disordered. The electrons stay in their ground state, so an ion's neutralisation energy and any heating of the electrons are left out. Along the part of its path that lies no more than 1 Å outside the slab, Lindhard and Scharff's formula puts the projectile's loss to them at 1.7 eV (7% of its energy), which is only a rough guide for so slow an atom, and ignores the slab's gap, which should lessen it. The usual cells' sizes and frictions were tested with the learned potential NEP89 and a ZBL repulsion, on 780 impacts of Ar at 25 to 75 eV on 13 surfaces, against cells of about 800 to 1,500 atoms, which for the amorphous ones were wider but no deeper. The projectile's fate was the same in 97%, and the energy that it kept differed by a mean 0.4% of the impact's. Where either cell lost an atom off its top, both lost as many in about 70%. The counts of broken bonds differed by 28% of their mean. This sort of impact hasn't been checked against measurements.", "doubts": ["Some of these results are doubtful; see the notes after them."], "depths": "Depths count down from the host's top, which is the highest atom of its own elements in the slab at rest, outside any loose molecule, and are negative above that. Bonds are judged by distance.", "first_atoms_near_the_line_of_flight_in_r²SCAN": [{"atom": "H", "depth_Å": -0.81, "off_the_line_by_Å": 1.44, "bonded_to": "1 O", "its_shortest_bond_Å": 0.97, "Bader_charge_e": 0.64}, {"atom": "O", "depth_Å": 0.02, "off_the_line_by_Å": 0.95, "bonded_to": "2 Al and 1 H", "its_shortest_bond_Å": 0.97, "Bader_charge_e": -1.48}, {"atom": "H", "depth_Å": -0.02, "off_the_line_by_Å": 1.26, "bonded_to": "1 O", "its_shortest_bond_Å": 0.98, "Bader_charge_e": 0.7}, {"atom": "O", "depth_Å": 2.16, "off_the_line_by_Å": 1.35, "bonded_to": "4 Al", "its_shortest_bond_Å": 1.85, "Bader_charge_e": -1.68}], "outcome_in_r²SCAN": "The Ar is reflected, and keeps 4.54 eV (18.1% of its energy). Nothing else leaves within 294 fs. No bond is left broken or new.", "the_trajectory_in_r²SCAN": {"fs": 294, "steps": 206, "the_projectile's_greatest_depth_Å": 0.8, "its_closest_approaches_Å": {"Al": 2.36, "H": 1.53, "O": 1.76}, "what_came_clear": [{"what": "Ar", "through": "the top", "clear_after_fs": 234, "kinetic_energy_far_away_eV": 4.54, "degrees_from_the_normal": 5, "turned_by_degrees": 175, "cost_of_the_rest_of_its_way_when_taken_out_eV": 0.02}], "greatest_kinetic_energy_of_one_of_the_slab's_atoms_eV": {"Al": {"in_the_trajectory": 1.68, "from_a_head-on_collision_of_two_free_atoms": 24.06}, "O": {"in_the_trajectory": 4.69, "from_a_head-on_collision_of_two_free_atoms": 20.42}, "H": {"in_the_trajectory": 0.67, "from_a_head-on_collision_of_two_free_atoms": 2.4}}, "where_the_energy_is_at_the_end_eV": {"the_motion_of_all_that_left": 4.54, "the_motion_of_all_that_stayed": 6.17, "potential_energy": 6.21, "taken_up_by_friction": 8.93, "lost_by_the_total's_error": -0.85}, "some_steps": {"columns": ["fs", "the projectile's depth, Å", "its kinetic energy, eV", "its nearest atom, Å", "the slab's kinetic energy, eV", "the potential energy, eV"], "rows": [[1.2, -3.42, 25.03, "H 2.98", 0.0, -0.03], [7.1, -2.77, 24.97, "H 2.43", 0.0, 0.03], [13.0, -2.13, 24.13, "H 1.99", 0.03, 0.85], [19.0, -1.5, 19.87, "H 1.88", 0.72, 4.42], [22.8, -1.16, 15.1, "O 1.76", 2.58, 7.35], [26.9, -0.84, 10.63, "H 1.70", 5.29, 9.09], [37.4, -0.25, 5.11, "H 1.71", 7.29, 12.63], [52.4, 0.35, 2.3, "H 1.61", 7.04, 15.69], [128.0, 0.21, 1.2, "O 2.29", 6.65, 14.42], [168.7, -1.02, 2.87, "H 1.89", 6.32, 11.86], [197.0, -2.23, 4.44, "H 2.38", 8.28, 7.25], [224.6, -3.52, 4.57, "H 3.12", 6.84, 7.72], [265.1, null, null, null, 6.41, 6.83]]}}, "the_hardest_collision": {"about": "The step with the greatest force on the projectile, before anything had left. Its potential energy counts from the slab at rest and the projectile far away, and is a single point in each method on r²SCAN's structures.", "fs": 22.8, "depth_Å": -1.16, "nearest_atom": "O", "distance_Å": 1.76, "r²SCAN_force_eV_per_Å": 18.3, "the_projectile's_kinetic_energy_eV": 15.1, "potential_energy_eV": {"r²SCAN": 7.36, "r²SCAN+rVV10": 7.18, "PBEsol": 6.88, "RPBE": 8.02}, "the_methods'_spread": "1.14 eV, which is 5% of the impact's energy"}, "starting_structure": {"about": "36 atoms at and beneath the first contact, relaxed in r²SCAN. All places are in Cartesian Å, with x and y from the aim, and z from the host's top. The line of flight crosses x = y = 0 at z = 2.85.", "cell": [[12.576, 0.0, 0.0], [-6.288, 10.891, 0.0], [0.0, 0.0, 21.5]], "r²SCAN_gap_on_these_k-points_eV": 5.14, "atoms": ["H -0.79 2.08 0.85", "H 0.11 -2.59 0.85", "H 3.70 0.52 0.85", "H 1.27 -0.68 0.81", "H -3.22 0.88 0.81", "H 0.37 3.99 0.81", "H -1.24 -0.23 0.02", "H 3.25 -1.78 0.02", "H 2.35 2.88 0.02", "O -2.00 -0.85 0.00", "O 1.59 2.26 0.00", "O 2.49 -2.41 0.00", "O -3.62 1.17 -0.02", "O 0.87 -0.39 -0.02", "O -0.96 1.82 -0.06", "O -0.06 -2.85 -0.06", "O 3.53 0.26 -0.06", "Al 1.99 0.74 -0.91", "Al -1.60 -2.37 -0.91", "Al -2.50 2.30 -0.91", "Al 1.12 -1.87 -1.24", "Al 0.22 2.79 -1.24", "Al -3.37 -0.32 -1.24", "O 0.62 1.20 -2.16", "O -0.46 -1.42 -2.16", "O -2.20 0.84 -2.16", "O 2.29 -0.72 -2.16", "O -1.36 3.24 -2.16", "O -2.97 -1.91 -2.16", "O 3.13 1.69 -2.16", "O 1.52 -3.47 -2.16", "Al -0.68 0.20 -3.02", "Al 2.02 0.72 -3.47", "Al -1.57 -2.39 -3.47", "O 0.72 -0.28 -4.35", "O -0.96 1.66 -4.35"]}, "notes_on_the_results": {"doubts": ["The total energy rose by up to 0.85 eV (3% of the impact's energy)."]}, "run_times": ["r²SCAN relaxation in VASP (154 atoms): 709 s on 32 vCPUs (Intel Xeon).", "single points of a free atom or molecule in VASP, in several spin states (r²SCAN) (1 atoms): 32 s on 16 vCPUs (AMD EPYC).", "a leg of a r²SCAN trajectory in VASP, 2 runs (155 atoms): 4,658 to 7,274 s each on 32 vCPUs (AMD EPYC).", "single points in VASP (r²SCAN, r²SCAN+rVV10, PBEsol, RPBE), 2 runs (154 to 155 atoms): 244 to 275 s each on 32 vCPUs (AMD EPYC, Intel Xeon).", "single points of a free atom or molecule in VASP, in several spin states (r²SCAN, r²SCAN+rVV10, PBEsol, RPBE) (1 atoms): 54 s on 16 vCPUs (AMD EPYC).", "r²SCAN single point in VASP, with Bader's charges by critic2 (154 atoms): 115 s on 32 vCPUs (AMD EPYC)."]}